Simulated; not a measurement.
{"series": "Adsorption of trimethylsilyl compounds, Me3SiX, on α-cristobalite SiO₂(101) with 4.9 F per nm²", "what_changes": "the group X", "about": "These values are gathered from the members' own records, and the series may have further members that aren't given here. A pair of members is compared in the methods that have both. The methods disagree on it if two put it in opposite orders, each by more than any stated margin, and it's otherwise too close to tell if one is within that margin. Signs are counted likewise. A percentage is null where the mean size is within the margin. Agreement between methods doesn't show that they're right.", "quantities": [{"quantity": "adsorption energy, in eV", "methods_and_checks": ["Plane-wave PAW DFT, with one adsorbate in a periodic slab's cell. A learned potential proposed the poses, r²SCAN+rVV10 relaxed the best, and the other functionals took its lowest structure, which they relaxed again on metals and left as it was elsewhere, so another form may be lower in them. Each value is for the lowest structure found in which the adsorbate stays whole, counted from the clean slab and the free adsorbate, and is negative for binding. A member that reacted in every start, or in effect in its lowest structure, is missing. Reactions weren't searched for and no barrier was calculated, so a member with no remark on a lower product may be only metastable too. Members can also differ in their cell, as each one's coverage shows, and unlike surfaces in their slab's thickness and in how fully they're ended."], "members": [{"member": "SiHMe3", "note": "0.6 per nm²; no bond to the surface; its class is unchecked against measurements", "r²SCAN+rVV10": -0.39, "rev-vdW-DF2": -0.35, "RPBE-D3": -0.38, "HSE06-D3": -0.46, "ωB97M-V": -0.42}, {"member": "SiMe4", "note": "0.6 per nm²; no bond to the surface; its class is unchecked against measurements", "r²SCAN+rVV10": -0.36, "rev-vdW-DF2": -0.3, "RPBE-D3": -0.35, "HSE06-D3": -0.39, "ωB97M-V": -0.37}, {"member": "SiMe3Cl", "note": "0.6 per nm²; no bond to the surface; its class is unchecked against measurements", "r²SCAN+rVV10": -0.45, "rev-vdW-DF2": -0.37, "RPBE-D3": -0.39, "HSE06-D3": -0.48, "ωB97M-V": -0.47}, {"member": "SiMe3(NMe2)", "note": "0.6 per nm²; N bonded to the surface's Si at 2.07 Å; its class is unchecked against measurements", "r²SCAN+rVV10": -0.58, "rev-vdW-DF2": -0.45, "RPBE-D3": -0.36, "HSE06-D3": -0.49, "ωB97M-V": -0.64}, {"member": "SiMe3(NHSiMe3)", "note": "0.6 per nm²; no bond to the surface; its class is unchecked against measurements", "r²SCAN+rVV10": -0.6, "rev-vdW-DF2": -0.5, "RPBE-D3": -0.56, "HSE06-D3": -0.66, "ωB97M-V": -0.63}], "agreement": {"margin": 0.05, "all methods": {"on_each_member's_sign": {"agree": 5, "disagree": 0}, "on_each_pair's_order": {"agree": 3, "disagree": 0, "too_close_to_tell": 7}}, "rev-vdW-DF2 against r²SCAN+rVV10": {"on_each_member's_sign": {"agree": 5, "disagree": 0}, "on_each_pair's_order": {"agree": 7, "disagree": 0, "too_close_to_tell": 3}, "mean_difference": 0.082, "mean_absolute_difference_as_percent_of_the_mean_size": 17.2, "mean_absolute_difference_in_changes_between_members_as_percent_of_their_mean_size": 32.8}, "RPBE-D3 against r²SCAN+rVV10": {"on_each_member's_sign": {"agree": 5, "disagree": 0}, "on_each_pair's_order": {"agree": 3, "disagree": 0, "too_close_to_tell": 7}, "mean_difference": 0.068, "mean_absolute_difference_as_percent_of_the_mean_size": 14.3, "mean_absolute_difference_in_changes_between_members_as_percent_of_their_mean_size": 70.1}, "HSE06-D3 against r²SCAN+rVV10": {"on_each_member's_sign": {"agree": 5, "disagree": 0}, "on_each_pair's_order": {"agree": 5, "disagree": 0, "too_close_to_tell": 5}, "mean_difference": -0.02, "mean_absolute_difference_as_percent_of_the_mean_size": 11.8, "mean_absolute_difference_in_changes_between_members_as_percent_of_their_mean_size": 52.2}, "ωB97M-V against r²SCAN+rVV10": {"on_each_member's_sign": {"agree": 5, "disagree": 0}, "on_each_pair's_order": {"agree": 7, "disagree": 0, "too_close_to_tell": 3}, "mean_difference": -0.03, "mean_absolute_difference_as_percent_of_the_mean_size": 6.3, "mean_absolute_difference_in_changes_between_members_as_percent_of_their_mean_size": 16.4}}}]}